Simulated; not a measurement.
{"formula": "Hf6Al6N", "space_group": "Fd-3m", "property": "phonon spectrum", "method": {"name": "harmonic phonons by finite displacements in r²SCAN", "program": "The DFT code for the forces and phonopy 4.13 for the interpolation, with our own scripts for the force constants and sums", "known_error": "In our tests on crystals that r²SCAN makes metals without moments, the entropy at 298 K was typically 2% from the measured one and at worst 13% too low (13 crystals), the highest optical frequency at Γ, without any longitudinal shift, typically 4% and at worst 14% (14), and the zone's boundary wasn't tested."}, "notes": ["The force constants are from frozen waves at 3 distinct wavevectors, on a superlattice that is at least 17 Å across.", "The electrons are smeared by 0.15 eV, which weakens any anomaly that comes from the Fermi surface.", "The sums over the modes are given whether or not the crystal survives to each temperature, and leave out anharmonicity, thermal expansion and the electrons' part.", "The k-points can move a metal's low modes far: in our tests a denser mesh raised one by half in one metal, and made a large imaginary one real in another.", "An instability that the Fermi surface causes between the calculated wavevectors could be missed, as could a weak one to a uniform strain.", "The Debye temperature is that of a Debye spectrum with the same mean frequency, and can lie far from the usual one, which rests on the sound waves.", "The dispersion's lines are in the reciprocal axes of the conventional cell, and run from Γ up to the wave that doubles the primitive cell. A point with * is interpolated, which is least sure for the lowest branches, and can make a real mode imaginary.", "The values leave out spin–orbit coupling."], "values": {"has_imaginary_modes": false, "highest_frequency_cm-1": 447, "optical_frequencies_at_gamma_cm-1": [84, 84, 84, 106, 106, 108, 108, 108, 115, 115, 116, 116, 116, 130, 130, 130, 130, 130, 130, 134, 134, 134, 140, 140, 140, 140, 140, 140, 146, 146, 146, 158, 163, 193, 193, 201, 201, 201, 207, 207, 207, 246, 246, 246, 276, 295, 295, 295, 297, 297, 297, 300, 300, 312, 312, 312, 315, 315, 315, 326, 340, 340, 340, 353, 353, 405, 405, 405, 409, 441, 441, 441, 447, 447, 447], "frequencies_at_zone_boundary_cm-1": {"L": [65, 65, 76, 76, 77, 89, 101, 102, 102, 105, 105, 109, 109, 112, 112, 119, 121, 121, 125, 133, 134, 134, 134, 134, 134, 136, 136, 137, 139, 139, 143, 143, 144, 145, 153, 157, 198, 198, 202, 207, 207, 214, 214, 224, 230, 230, 235, 262, 292, 292, 296, 297, 297, 298, 302, 302, 311, 311, 312, 316, 326, 329, 329, 336, 336, 337, 348, 348, 404, 405, 405, 408, 442, 443, 443, 445, 446, 446], "X": [68, 68, 79, 79, 98, 98, 98, 98, 99, 99, 104, 104, 112, 112, 114, 114, 119, 119, 130, 130, 133, 133, 135, 135, 136, 136, 138, 138, 140, 140, 143, 143, 143, 143, 155, 155, 198, 198, 201, 201, 214, 214, 225, 225, 233, 233, 239, 239, 294, 294, 297, 297, 297, 297, 297, 297, 313, 313, 320, 320, 325, 325, 334, 334, 336, 336, 348, 348, 407, 407, 408, 408, 444, 444, 445, 445, 446, 446]}, "dispersion_cm-1": {"(ζ, 0, 0)": {"ζ = 0": [0, 0, 0, 84, 84, 84, 106, 106, 108, 108, 108, 115, 115, 116, 116, 116, 130, 130, 130, 130, 130, 130, 134, 134, 134, 139, 139, 139, 140, 140, 140, 146, 146, 146, 158, 163, 193, 193, 201, 201, 201, 207, 207, 207, 246, 246, 246, 276, 295, 295, 295, 297, 297, 297, 300, 300, 312, 312, 312, 315, 315, 315, 326, 340, 340, 340, 353, 353, 405, 405, 405, 409, 441, 441, 441, 447, 447, 447], "ζ = 1/2*": [41, 41, 69, 83, 83, 87, 104, 105, 106, 106, 107, 109, 109, 114, 115, 115, 123, 123, 129, 130, 133, 133, 134, 134, 136, 136, 139, 140, 140, 141, 141, 145, 145, 145, 156, 159, 195, 200, 201, 201, 203, 209, 215, 215, 235, 241, 241, 266, 294, 294, 296, 297, 297, 297, 299, 301, 312, 312, 312, 320, 320, 321, 326, 338, 338, 343, 346, 351, 405, 405, 406, 408, 442, 442, 442, 446, 446, 447], "ζ = 1": [68, 68, 79, 79, 98, 98, 98, 98, 99, 99, 104, 104, 112, 112, 114, 114, 119, 119, 130, 130, 133, 133, 135, 135, 136, 136, 138, 138, 140, 140, 143, 143, 143, 143, 155, 155, 198, 198, 201, 201, 214, 214, 225, 225, 233, 233, 239, 239, 294, 294, 297, 297, 297, 297, 297, 297, 313, 313, 320, 320, 325, 325, 334, 334, 336, 336, 348, 348, 407, 407, 408, 408, 444, 444, 445, 445, 446, 446]}, "(ζ, ζ, 0)": {"ζ = 0": [0, 0, 0, 84, 84, 84, 106, 106, 108, 108, 108, 115, 115, 116, 116, 116, 130, 130, 130, 130, 130, 130, 134, 134, 134, 139, 139, 139, 140, 140, 140, 146, 146, 146, 158, 163, 193, 193, 201, 201, 201, 207, 207, 207, 246, 246, 246, 276, 295, 295, 295, 297, 297, 297, 300, 300, 312, 312, 312, 315, 315, 315, 326, 340, 340, 340, 353, 353, 405, 405, 405, 409, 441, 441, 441, 447, 447, 447], "ζ = 1/2*": [56, 62, 79, 79, 84, 89, 96, 102, 104, 104, 106, 109, 110, 113, 113, 117, 119, 123, 129, 130, 133, 135, 135, 135, 135, 136, 137, 137, 140, 140, 141, 143, 144, 145, 154, 157, 198, 199, 201, 203, 207, 214, 217, 221, 230, 234, 239, 259, 293, 294, 294, 296, 297, 299, 299, 302, 311, 311, 314, 320, 323, 326, 329, 334, 340, 340, 347, 347, 405, 406, 407, 407, 442, 443, 443, 445, 446, 446], "ζ = 1": [68, 68, 79, 79, 98, 98, 98, 98, 99, 99, 104, 104, 112, 112, 114, 114, 119, 119, 130, 130, 133, 133, 135, 135, 136, 136, 138, 138, 140, 140, 143, 143, 143, 143, 155, 155, 198, 198, 201, 201, 214, 214, 225, 225, 233, 233, 239, 239, 294, 294, 297, 297, 297, 297, 297, 297, 313, 313, 320, 320, 325, 325, 334, 334, 336, 336, 348, 348, 407, 407, 408, 408, 444, 444, 445, 445, 446, 446]}, "(ζ, ζ, ζ)": {"ζ = 0": [0, 0, 0, 84, 84, 84, 106, 106, 108, 108, 108, 115, 115, 116, 116, 116, 130, 130, 130, 130, 130, 130, 134, 134, 134, 139, 139, 139, 140, 140, 140, 146, 146, 146, 158, 163, 193, 193, 201, 201, 201, 207, 207, 207, 246, 246, 246, 276, 295, 295, 295, 297, 297, 297, 300, 300, 312, 312, 312, 315, 315, 315, 326, 340, 340, 340, 353, 353, 405, 405, 405, 409, 441, 441, 441, 447, 447, 447], "ζ = 1/4*": [38, 38, 58, 80, 85, 85, 105, 105, 106, 107, 107, 111, 111, 114, 114, 118, 123, 123, 128, 131, 132, 132, 134, 134, 135, 138, 138, 139, 139, 139, 141, 145, 145, 146, 156, 160, 196, 196, 201, 203, 203, 210, 210, 212, 238, 238, 242, 270, 294, 294, 296, 297, 297, 297, 301, 301, 311, 311, 312, 315, 321, 321, 326, 339, 340, 340, 350, 350, 405, 405, 405, 408, 442, 442, 442, 446, 447, 447], "ζ = 1/2": [65, 65, 76, 76, 77, 89, 101, 102, 102, 105, 105, 109, 109, 112, 112, 119, 121, 121, 125, 133, 134, 134, 134, 134, 134, 136, 136, 137, 139, 139, 143, 143, 144, 145, 153, 157, 198, 198, 202, 207, 207, 214, 214, 224, 230, 230, 235, 262, 292, 292, 296, 297, 297, 298, 302, 302, 311, 311, 312, 316, 326, 329, 329, 336, 336, 337, 348, 348, 404, 405, 405, 408, 442, 443, 443, 445, 446, 446]}}, "density_of_states": {"bin_width_cm-1": 25, "percent_of_modes": [0, 1, 2, 6, 14, 21, 3, 3, 7, 4, 1, 9, 8, 8, 0, 0, 5, 8]}, "mean_frequency_cm-1": 224, "mean_frequency_by_element_cm-1": {"Hf": 125, "Al": 289, "N": 436}, "debye_temperature_of_the_mean_frequency_K": 430, "widest_gap_cm-1": 51, "branch_groups": [{"branches": 34, "range_cm-1": [0, 146], "kinetic_energy_percent": {"Hf": 96}}, {"branches": 2, "range_cm-1": [153, 163], "kinetic_energy_percent": {"Hf": 99}}, {"branches": 12, "range_cm-1": [193, 276], "kinetic_energy_percent": {"Al": 92}}, {"branches": 8, "range_cm-1": [292, 302], "kinetic_energy_percent": {"Al": 96}}, {"branches": 12, "range_cm-1": [310, 353], "kinetic_energy_percent": {"Al": 98}}, {"branches": 4, "range_cm-1": [404, 409], "kinetic_energy_percent": {"Al": 98}}, {"branches": 6, "range_cm-1": [441, 447], "kinetic_energy_percent": {"N": 96}}], "zero_point_energy_meV_per_atom": 41.7, "vibrational_free_energy_meV_per_atom": {"50 K": 41, "100 K": 39, "200 K": 24, "298 K": 0, "600 K": -116, "1000 K": -328}, "vibrational_entropy_J_per_K_mol_atoms": {"50 K": 2.2, "100 K": 8.2, "200 K": 19.5, "298 K": 28.0, "600 K": 44.3, "1000 K": 56.8}, "isochoric_heat_capacity_J_per_K_mol_atoms": {"50 K": 5.2, "100 K": 12.5, "200 K": 19.7, "298 K": 22.2, "600 K": 24.2, "1000 K": 24.7}, "isochoric_specific_heat_at_298_K_J_per_g_K": 0.232, "mean_on_site_force_constant_N_per_m": {"Hf": 180, "Al": 141, "N": 159}, "rms_displacement_along_one_axis_at_298_K_Å": {"Hf": 0.06, "Al": 0.071, "N": 0.07}, "rms_displacement_along_one_axis_at_0_K_Å": {"Hf": 0.029, "Al": 0.049, "N": 0.054}}, "structure": {"origin_choice": 2, "cell": {"a": 12.122}, "sites": [["Hf", "48f", 0.4357, 0.125, 0.125], ["Al", "16c", 0, 0, 0], ["Al", "32e", 0.2116, 0.2116, 0.2116], ["N", "8b", 0.375, 0.375, 0.375]], "relaxed_in": "r²SCAN", "starting_structure": "a guess, made by putting other elements into another crystal's structure, and relaxing or resizing it with learned potentials"}, "ground_state": {"method": "r²SCAN", "program": "dft", "energy_above_hull_meV_per_atom": 10, "magnetic_order": "none"}, "notes_on_the_results": {"notes": ["The zone's boundary is listed only where a wave doubles the cell. The softest mode there has 95% of its kinetic energy on Hf, and moves the atoms mostly across the wavevector."]}, "run_times": {"this_property": ["r²SCAN single point (26 atoms, 128 k-points): 48 s on 4 vCPUs (Intel Xeon).", "r²SCAN single point, 23 runs: from 85 s (26 atoms, 128 k-points) to 8.1 min (52 atoms, 64 k-points) on 16 vCPUs (Intel Xeon), summing to 73 min.", "phonopy, phonon spectrum and thermal properties from given force constants (26 atoms): 2 s on 4 vCPUs (AMD EPYC).", "phonopy, phonon density of states from given force constants (26 atoms): 1 s on 4 vCPUs (AMD EPYC).", "phonopy, phonon dispersion from given force constants (26 atoms): 2 s on 4 vCPUs (AMD EPYC).", "Together these used 20 vCPU-hours."]}}